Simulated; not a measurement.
{"property": "segregation of a dopant, solute or vacancy to a planar fault", "host": "Nb", "host_structure": "bcc", "fault": "coherent twin boundary on (1 1 2)", "guest": "Mg on a site of Nb", "series": ["Guests on sites of Nb at the coherent twin boundary on (1 1 2) in bcc Nb"], "definition": "A segregation energy is that of the cell with the guest at a site, less that with it at the reference, 8.8 Å from the fault's middle. A negative one means that the fault binds the guest. The crystal is mirrored across the boundary. As the clean fault relaxed, its two sides moved 0.5 Å sideways from the ideal structure's.", "method": "r²SCAN, with plane waves and PAW, in a fixed periodic cell of 156 sites, in which the faults lie 18 Å apart and the guest 9.3 Å from its images. The learned potential PET-MAD, which knows no charge, relaxed 15 starts, with the guest or its neighbours pushed off each site. r²SCAN relaxed every atom, from each ideal site, keeping each start's symmetry, with each grain's centre held sideways. The plane waves faded out smoothly about a cutoff of 330 eV, with Gaussian smearing of 0.2 eV, and energies are taken to zero width. It was relaxed on 4×4×1 k-points, and its energy is on 7×6×2 (generalised). The DFT code's search for lower electronic states ran on each final structure, on the coarser mesh, and included magnetic ones. PBEsol and RPBE repeated the main sites as single points on r²SCAN's structures, at 300 and 300 eV. The structures were scaled by 0.991 for PBEsol and 1.008 for RPBE, which brings the pure host to that functional's own volume. There is no spin–orbit coupling, and no vibration or temperature. Neighbours are listed out to 3.49 Å, or to 1.22 times the nearest one's distance if that is more.", "known_errors": "These segregation energies haven't been checked against measurements. Wider or longer cells, or denser k-meshes, moved the energies of ten substitutional solutes in nonmagnetic elemental metals by 0.005 eV (5%) on average, and at most by 0.02. Larger cells weren't tried in compounds. A search with three times the starts and no symmetry changed one of 13 cases drawn at random, none of them an interstitial, by over 0.01 eV. That was Ni in TiN, by 0.06, which can leave its site in several directions. A metal's expansion is an estimate, corrected by the finer mesh's stress and a guessed stiffness, and can differ by 0.05 Å from its relaxed structure's.", "doubts": ["Some of these results are doubtful; see the notes after them."], "segregation_energy_on_the_site_nearest_the_fault's_middle_eV": {"r2SCAN": -0.106, "PBEsol": -0.12, "RPBE": -0.11}, "agreement": "The methods agree on the sign. They span 0.014, or 12% of their mean size.", "sites": [{"height_ang": -0.68, "segregation_energy_eV": {"r2SCAN": -0.106, "PBEsol": -0.12, "RPBE": -0.11}, "r2SCAN": {"without_the_guest": {"neighbours_ang": "1 Nb at 2.805, 2 Nb at 2.842, 2 Nb at 2.861, 1 Nb at 2.908, 4 Nb at 3.060, 1 Nb at 3.242, 2 Nb at 3.380", "bader_charge_e": 0.01}, "neighbours_ang": "1 Nb at 2.883, 2 Nb at 2.896, 1 Nb at 2.915, 1 Nb at 2.933, 1 Nb at 2.943, 2 Nb at 3.054, 2 Nb at 3.074, 1 Nb at 3.212, 2 Nb at 3.353", "move_off_the_site_ang": 0.03, "bader_charge_e": 1.5, "segregation_on_the_coarser_mesh_eV": -0.092}}, {"height_ang": -2.06, "segregation_energy_eV": {"r2SCAN": 0.019, "PBEsol": 0.017, "RPBE": 0.008}, "r2SCAN": {"without_the_guest": {"neighbours_ang": "1 Nb at 2.805, 1 Nb at 2.829, 4 Nb at 2.844, 2 Nb at 2.861, 1 Nb at 3.287, 2 Nb at 3.299, 2 Nb at 3.380", "bader_charge_e": -0.03}, "neighbours_ang": "2 Nb at 2.888, 2 Nb at 2.893, 1 Nb at 2.901, 3 Nb at 2.911, 1 Nb at 3.219, 2 Nb at 3.271, 2 Nb at 3.385", "move_off_the_site_ang": 0.06, "bader_charge_e": 1.49, "segregation_on_the_coarser_mesh_eV": 0.011}}, {"height_ang": -3.38, "segregation_energy_eV": {"r2SCAN": 0.07}, "r2SCAN": {"without_the_guest": {"neighbours_ang": "2 Nb at 2.846, 1 Nb at 2.851, 2 Nb at 2.861, 2 Nb at 2.866, 1 Nb at 2.908, 1 Nb at 3.242, 2 Nb at 3.289, 2 Nb at 3.299, 1 Nb at 3.320", "bader_charge_e": 0.02}, "neighbours_ang": "1 Nb at 2.899, 2 Nb at 2.906, 1 Nb at 2.920, 2 Nb at 2.928, 1 Nb at 2.933, 1 Nb at 2.964, 1 Nb at 3.224, 2 Nb at 3.245, 2 Nb at 3.292, 1 Nb at 3.317", "move_off_the_site_ang": 0.03, "bader_charge_e": 1.51, "segregation_on_the_coarser_mesh_eV": 0.073}}, {"height_ang": -7.44, "segregation_energy_eV": {"r2SCAN": -0.05}, "r2SCAN": {"without_the_guest": {"neighbours_ang": "5 Nb at 2.859, 3 Nb at 2.866, 1 Nb at 3.295, 4 Nb at 3.304, 1 Nb at 3.319", "bader_charge_e": 0.0}, "neighbours_ang": "8 Nb at 2.926, 2 Nb at 3.280, 1 Nb at 3.291, 2 Nb at 3.296, 1 Nb at 3.305", "move_off_the_site_ang": 0.01, "bader_charge_e": 1.5, "segregation_on_the_coarser_mesh_eV": -0.058}}, {"height_ang": -8.78, "role": "the reference", "stands_at_eV": 0.0, "r2SCAN": {"without_the_guest": {"neighbours_ang": "8 Nb at 2.861, 6 Nb at 3.305", "bader_charge_e": 0.0}, "neighbours_ang": "8 Nb at 2.924, 6 Nb at 3.290", "move_off_the_site_ang": 0.0, "bader_charge_e": 1.5}}], "relaxation_volume_at_the_reference_from_the_cell's_pressure_r2SCAN_ang3": 1.5, "clean_fault_r2SCAN": {"energy_mJ_per_m2": 239, "expansion_along_the_normal_ang": 0.03, "volume_for_each_site_ang3": 18.06}, "perfect_crystal_r2SCAN": {"space_group": "Im-3m (229)", "unstrained_cell_to_which_the_indices_refer": {"a_ang": 3.304, "b_ang": 3.304, "c_ang": 3.304, "alpha": 90.0, "beta": 90.0, "gamma": 90.0}, "bulk_modulus_at_fixed_shape_and_sites_GPa": 174}, "structures_r2SCAN": {"about": "The atoms are those nearest the guest, in Å from it, with z along the fault's normal.", "cell_ang": [[0.0, -9.344, 0.0], [8.583, 4.672, 0.0], [0.0, 0.0, 35.13]], "at_a_height_of_-0.68_ang": ["Mg 0.000 0.000 0.000", "Nb -0.581 0.000 2.824", "Nb 0.888 -2.379 -1.393", "Nb 0.888 2.379 -1.393", "Nb -2.915 0.000 0.018", "Nb -1.081 0.000 -2.727", "Nb 2.943 0.000 0.061", "Nb -1.425 2.305 1.408", "Nb -1.425 -2.305 1.408", "Nb 1.472 -2.324 1.373", "Nb 1.472 2.324 1.373", "Nb 1.812 0.000 -2.652", "Nb -1.992 2.336 -1.349", "Nb -1.992 -2.336 -1.349", "Nb 2.313 0.000 2.798", "Nb -3.441 0.000 2.780", "Nb 3.727 -2.337 -1.344", "Nb 3.727 2.337 -1.344", "Nb -0.091 -2.339 -4.030", "Nb -0.091 2.339 -4.030", "Nb 0.025 4.672 0.029", "Nb 0.363 -2.324 4.097", "Nb 0.363 2.324 4.097", "Nb -3.909 0.000 -2.690", "Nb -4.269 2.330 1.402", "Nb -4.269 -2.330 1.402"], "at_the_reference": ["Mg 0.000 0.000 0.000", "Nb 0.972 -2.387 -1.379", "Nb -0.972 2.387 1.379", "Nb 0.972 2.387 -1.379", "Nb -0.972 -2.387 1.379", "Nb 0.963 0.000 2.761", "Nb -0.963 0.000 -2.761", "Nb 2.926 0.000 0.000", "Nb -2.926 0.000 0.000", "Nb 1.905 -2.322 1.343", "Nb -1.905 2.322 -1.343", "Nb 1.905 2.322 1.343", "Nb -1.905 -2.322 -1.343", "Nb 1.902 0.000 -2.685", "Nb -1.902 0.000 2.685", "Nb 0.000 4.672 0.000", "Nb 3.813 0.000 2.701", "Nb -3.813 0.000 -2.701", "Nb -3.824 2.341 1.342", "Nb 3.824 -2.341 -1.342", "Nb -3.824 -2.341 1.342", "Nb 3.824 2.341 -1.342", "Nb 0.005 -2.339 4.062", "Nb -0.005 -2.339 -4.062", "Nb 0.005 2.339 4.062", "Nb -0.005 2.339 -4.062"]}, "notes_on_the_results": {"doubts": ["The two farthest sites differ by 0.050 eV, or 47% of the largest energy near the fault, so the reference is that uncertain."]}, "run_times": ["r²SCAN relaxation of the perfect crystal, in the DFT code (1 atoms): 10 s on 8 vCPUs (AMD EPYC).", "a search of a boundary's structures on the learned potential PET-MAD (26 atoms): 52 s on 16 vCPUs (AMD EPYC).", "r²SCAN relaxation of a fault, with single points of it and of the perfect crystal, in the DFT code (26 atoms): 2,596 s on 16 vCPUs (Intel Xeon).", "a search of a guest's sites and forms on the learned potential PET-MAD (156 atoms): 56 s on 16 vCPUs (AMD EPYC).", "r²SCAN runs of the wide cell without a guest, in the DFT code, 2 runs (156 atoms): 197 to 1,792 s each on 16 vCPUs (AMD EPYC 9755, Intel Xeon).", "r²SCAN relaxation and single point of a guest at one site, in the DFT code, 5 runs (156 atoms): 56 to 102 s each on one H100.", "PBEsol search for the perfect crystal's volume, in the DFT code (1 atoms): 4 s on 8 vCPUs (AMD EPYC).", "PBEsol single points on r²SCAN's structures, in the DFT code, 3 runs (156 atoms): 673 to 1,062 s each on 16 vCPUs (AMD EPYC, Intel Xeon).", "RPBE search for the perfect crystal's volume, in the DFT code (1 atoms): 4 s on 8 vCPUs (AMD EPYC).", "RPBE single points on r²SCAN's structures, in the DFT code, 3 runs (156 atoms): 931 to 1,444 s each on 16 vCPUs (AMD EPYC, AMD EPYC 9755, Intel Xeon)."]}